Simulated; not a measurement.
{"series": "Wet etching by HO₂⁻, as an oxidant, with 3 further water molecules: Si–H on cages cut from silicon", "what_changes": "the site", "about": "These values are gathered from the members' own records, and the series may have further members that aren't given here. A pair of members is compared in the methods that have both. The methods disagree on it if two put it in opposite orders, each by more than any stated margin, and it's otherwise too close to tell if one is within that margin. Signs are counted likewise. A percentage is null where the mean size is within the margin. Agreement between methods doesn't show that they're right.", "quantities": [{"quantity": "the free-energy barrier at 25 °C, in kJ/mol, as the largest rise from the separate reactants, their complex or an intermediate", "methods_and_checks": ["Each cluster is a free molecule, whose name gives the bond that breaks after a dash, or as atoms 1 and 2 of its SMILES, and one step's rate isn't a film's etch rate. The functionals' values are def2-TZVPD single points by PySCF 2.15.1, in SMD water unless another continuum is named, on B3LYP-D4's structures, which a learned potential proposed, and with B3LYP-D4's vibrations. Any CCSD(T) is Psi4 1.11's DLPNO, with MP2's correction to the basis limit and ωB97M-V's solvation. The separate reactants are the cluster alone, and the etchant with its waters, each at 1 mol/L but for water, which is pure. Every method's barrier is along the path whose top is the lowest found by ωB97M-V, though it may start from a minimum beside that path, and every method's highest free energy is on that same path, which needn't be the lowest by the other methods. These calculations missed their check against measurements. ωB97M-V's barriers are 13 kJ/mol (17%) off on average for molecules in water, and order 49 of 53 clearly different pairs rightly, but its differences are about as far off as the measured ones are large. Against films' etch rates it's 27 kJ/mol (30%) off for Si, Ge and their compounds, and 44 (54%) too low for metals' oxides. It orders only 24 of 35 clear pairs of films rightly, and wrongly makes nitride faster than silica in dilute HF, and Ge slower than Si in H₂O₂.", "In our oxidations by peroxides, ωB97M-V is on average 14 kJ/mol (about 12% of the barrier) above CCSD(T) at 100 highest saddles whose O–O is over 1.7 Å, by up to 49, but on average level with it at 292 shorter ones. So a barrier with a long O–O is probably too high, and its choice between two mechanisms with unlike O–O lengths is unreliable.", "The products' complex is the lowest oxidised form that was found, which may lie further steps beyond the last saddle."], "members": [{"member": "Si–H at a corner of a ten-atom cage cut from silicon and capped with H, as on a (111) face", "note": "Oxidation in several steps.", "ωB97M-V": 100.3, "PBE0-D3(BJ)": 85.5, "r²SCAN-D4": 51.0, "LC-ωPBE-D3(BJ)": 129.7, "ωB97M-V in C-PCM": 98.0}, {"member": "SiH–H on an edge of a ten-atom cage cut from silicon and capped with H, as on a (100) face", "note": "Oxidation in several steps.", "ωB97M-V": 90.5, "PBE0-D3(BJ)": 74.9, "r²SCAN-D4": 46.7, "LC-ωPBE-D3(BJ)": 115.5, "ωB97M-V in C-PCM": 84.5}, {"member": "Si(OH)–H on an edge of a ten-atom cage cut from silicon and capped with H, as on a (100) face", "note": "Oxidation in several steps.", "ωB97M-V": 62.3, "PBE0-D3(BJ)": 51.6, "r²SCAN-D4": 39.3, "LC-ωPBE-D3(BJ)": 87.7, "ωB97M-V in C-PCM": 61.2}, {"member": "Si–H on the dimer of a nine-atom cage cut from Si(100) and capped with H", "note": "Oxidation in several steps.", "ωB97M-V": 101.4, "PBE0-D3(BJ)": 81.8, "r²SCAN-D4": 48.3, "LC-ωPBE-D3(BJ)": 129.8, "ωB97M-V in C-PCM": 98.3}], "agreement": {"margin": 4.0, "all methods": {"on_each_member's_sign": {"agree": 4, "disagree": 0}, "on_each_pair's_order": {"agree": 4, "disagree": 0, "too_close_to_tell": 2}}, "PBE0-D3(BJ) against ωB97M-V": {"on_each_member's_sign": {"agree": 4, "disagree": 0}, "on_each_pair's_order": {"agree": 5, "disagree": 0, "too_close_to_tell": 1}, "mean_difference": -15.2, "mean_absolute_difference_as_percent_of_the_mean_size": 17.1, "mean_absolute_difference_in_changes_between_members_as_percent_of_their_mean_size": 21.6}, "r²SCAN-D4 against ωB97M-V": {"on_each_member's_sign": {"agree": 4, "disagree": 0}, "on_each_pair's_order": {"agree": 4, "disagree": 0, "too_close_to_tell": 2}, "mean_difference": -42.3, "mean_absolute_difference_as_percent_of_the_mean_size": 47.7, "mean_absolute_difference_in_changes_between_members_as_percent_of_their_mean_size": 75.4}, "LC-ωPBE-D3(BJ) against ωB97M-V": {"on_each_member's_sign": {"agree": 4, "disagree": 0}, "on_each_pair's_order": {"agree": 5, "disagree": 0, "too_close_to_tell": 1}, "mean_difference": 27.1, "mean_absolute_difference_as_percent_of_the_mean_size": 30.5, "mean_absolute_difference_in_changes_between_members_as_percent_of_their_mean_size": 12.7}, "ωB97M-V in C-PCM against ωB97M-V": {"on_each_member's_sign": {"agree": 4, "disagree": 0}, "on_each_pair's_order": {"agree": 5, "disagree": 0, "too_close_to_tell": 1}, "mean_difference": -3.12, "mean_absolute_difference_as_percent_of_the_mean_size": 3.5, "mean_absolute_difference_in_changes_between_members_as_percent_of_their_mean_size": 12.2}}}, {"quantity": "the path's highest free energy above the separate reactants at 25 °C, in kJ/mol", "methods_and_checks": ["Each cluster is a free molecule, whose name gives the bond that breaks after a dash, or as atoms 1 and 2 of its SMILES, and one step's rate isn't a film's etch rate. The functionals' values are def2-TZVPD single points by PySCF 2.15.1, in SMD water unless another continuum is named, on B3LYP-D4's structures, which a learned potential proposed, and with B3LYP-D4's vibrations. Any CCSD(T) is Psi4 1.11's DLPNO, with MP2's correction to the basis limit and ωB97M-V's solvation. The separate reactants are the cluster alone, and the etchant with its waters, each at 1 mol/L but for water, which is pure. Every method's barrier is along the path whose top is the lowest found by ωB97M-V, though it may start from a minimum beside that path, and every method's highest free energy is on that same path, which needn't be the lowest by the other methods. These calculations missed their check against measurements. ωB97M-V's barriers are 13 kJ/mol (17%) off on average for molecules in water, and order 49 of 53 clearly different pairs rightly, but its differences are about as far off as the measured ones are large. Against films' etch rates it's 27 kJ/mol (30%) off for Si, Ge and their compounds, and 44 (54%) too low for metals' oxides. It orders only 24 of 35 clear pairs of films rightly, and wrongly makes nitride faster than silica in dilute HF, and Ge slower than Si in H₂O₂.", "In our oxidations by peroxides, ωB97M-V is on average 14 kJ/mol (about 12% of the barrier) above CCSD(T) at 100 highest saddles whose O–O is over 1.7 Å, by up to 49, but on average level with it at 292 shorter ones. So a barrier with a long O–O is probably too high, and its choice between two mechanisms with unlike O–O lengths is unreliable.", "The products' complex is the lowest oxidised form that was found, which may lie further steps beyond the last saddle."], "members": [{"member": "Si–H at a corner of a ten-atom cage cut from silicon and capped with H, as on a (111) face", "ωB97M-V": 100.3, "PBE0-D3(BJ)": 85.5, "r²SCAN-D4": 51.0, "LC-ωPBE-D3(BJ)": 129.7, "ωB97M-V in C-PCM": 98.0}, {"member": "SiH–H on an edge of a ten-atom cage cut from silicon and capped with H, as on a (100) face", "ωB97M-V": 90.5, "PBE0-D3(BJ)": 74.9, "r²SCAN-D4": 46.7, "LC-ωPBE-D3(BJ)": 115.5, "ωB97M-V in C-PCM": 84.5}, {"member": "Si(OH)–H on an edge of a ten-atom cage cut from silicon and capped with H, as on a (100) face", "ωB97M-V": 62.3, "PBE0-D3(BJ)": 47.5, "r²SCAN-D4": 31.7, "LC-ωPBE-D3(BJ)": 87.7, "ωB97M-V in C-PCM": 56.7}, {"member": "Si–H on the dimer of a nine-atom cage cut from Si(100) and capped with H", "ωB97M-V": 101.4, "PBE0-D3(BJ)": 81.8, "r²SCAN-D4": 48.3, "LC-ωPBE-D3(BJ)": 129.8, "ωB97M-V in C-PCM": 98.3}], "agreement": {"margin": 4.0, "all methods": {"on_each_member's_sign": {"agree": 4, "disagree": 0}, "on_each_pair's_order": {"agree": 4, "disagree": 0, "too_close_to_tell": 2}}, "PBE0-D3(BJ) against ωB97M-V": {"on_each_member's_sign": {"agree": 4, "disagree": 0}, "on_each_pair's_order": {"agree": 5, "disagree": 0, "too_close_to_tell": 1}, "mean_difference": -16.2, "mean_absolute_difference_as_percent_of_the_mean_size": 18.3, "mean_absolute_difference_in_changes_between_members_as_percent_of_their_mean_size": 12.0}, "r²SCAN-D4 against ωB97M-V": {"on_each_member's_sign": {"agree": 4, "disagree": 0}, "on_each_pair's_order": {"agree": 4, "disagree": 0, "too_close_to_tell": 2}, "mean_difference": -44.2, "mean_absolute_difference_as_percent_of_the_mean_size": 49.9, "mean_absolute_difference_in_changes_between_members_as_percent_of_their_mean_size": 57.4}, "LC-ωPBE-D3(BJ) against ωB97M-V": {"on_each_member's_sign": {"agree": 4, "disagree": 0}, "on_each_pair's_order": {"agree": 5, "disagree": 0, "too_close_to_tell": 1}, "mean_difference": 27.1, "mean_absolute_difference_as_percent_of_the_mean_size": 30.5, "mean_absolute_difference_in_changes_between_members_as_percent_of_their_mean_size": 12.7}, "ωB97M-V in C-PCM against ωB97M-V": {"on_each_member's_sign": {"agree": 4, "disagree": 0}, "on_each_pair's_order": {"agree": 5, "disagree": 0, "too_close_to_tell": 1}, "mean_difference": -4.25, "mean_absolute_difference_as_percent_of_the_mean_size": 4.8, "mean_absolute_difference_in_changes_between_members_as_percent_of_their_mean_size": 10.7}}}]}